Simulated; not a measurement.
{"material": "R-3c AlF₃(01-12) on Pnma Ca₂Sn(100)", "family": "junctions of semiconductors and insulators", "design": {"substrate": "Ca2Sn", "film": "AlF3", "fit": 1}, "method": "One abrupt interface between two stoichiometric slabs in vacuum, at 0 K, with the film strained to the substrate. Indices are on the axes of each space group's standard setting. Each crystal was relaxed beforehand in r²SCAN+rVV10 in VASP. The learned potential PET-MAD ranked its faces and endings, and with D3 chose the arrangement, and but for magnetic metals and some other magnets set the film's thinning and inner displacements and each slab's far face, which DFT holds as they are. r²SCAN+rVV10 in our DFT code (PAW, 480 eV, dipole correction) relaxed up to 6 Å on each side of the interface, and the same atoms of each slab alone, for up to three pairs of endings. The values are those of the pair with the highest work of separation less the cost of its two cuts, which is the potential's less what the bare slabs gain in DFT. Band edges are those of the unstrained bulk crystals in HSE06, plus any spin–orbit shift from r²SCAN in VASP, lined up by the atoms' potentials in each slab's middle, and followed to the interface along any field there.", "check_against_measurements": {"summary": "The valence offsets were compared with published measurements on 103 pairs, whatever face was measured, and the conduction offsets on 40, many of them derived from measured gaps. They were 0.91 and 0.93 eV off (root mean square). Half of the valence offsets were within 0.38 eV, but 19 missed by over 1 eV, and the worst by 3.9 eV. Sorted afterwards, those with a face that is said to be made neutral by a partly filled plane, or with a warning of a field, did no better than predicting no change, and those with a gap of over 6 eV were about 1.2 eV off. The work and the dipole are unchecked. About a fifth of the library was added after this comparison: most of its magnets, ordered alloys and semimetals, every crystal of over 24 atoms, and those with Pr, Nd or a noble gas.", "properties": {"valence offset": {"bar": "missed, with a mean error in a change of 0.92 eV, against a bar of 0.35 and 1.76 for predicting no change", "least_change_taken_as_resolved": "0.95 eV"}, "conduction offset": {"bar": "missed, with a mean error in a change of 0.70 eV, against a bar of 0.35 and 1.42 for predicting no change", "least_change_taken_as_resolved": "0.95 eV"}}}, "known_limit": "Our DFT code often warns that a k-mesh, which is shifted off Γ, lacks the crystal's symmetry. For 107 bulk crystals with that warning, the HSE06 gaps were within 0.1 eV of VASP's. Its effect on the slabs is untested.", "warnings": ["Nothing tests how far the two crystals would react in time, or whether this interface could be grown. Other faces, endings or oxygen contents can give very different values."], "caution": "Some of these results are doubtful; see the notes after them.", "substrate": {"formula": "Ca2Sn", "space_group": "Pnma", "lattice_lengths_A": [7.907, 5.04, 9.531], "face": "(100)", "cells_in_the_ending": 1, "outer_planes_before_relaxing": "Ca, Ca at 1.1 Å, Sn₂ at 1.8 Å, Ca at 2.5 Å", "on_the_relaxed_bare_face": "each element's outermost atom lies at a depth of 0.0 Å for Ca and 1.1 Å for Sn", "hse06_gap_eV": 0.38, "r2scan_rvv10_gap_without_spin_orbit_coupling_eV": 0.31, "spin_orbit_coupling_included": true, "bare_ionisation_energy_eV": 2.44, "bare_electron_affinity_eV": 2.06}, "film": {"formula": "AlF3", "space_group": "R-3c", "lattice_lengths_A": [4.795, 4.795, 12.48], "face": "(01-12)", "cells_in_the_ending": 1, "outer_planes_before_relaxing": "F, F₂ at 1.4 Å, Al₂ at 1.7 Å, F₂ at 2.1 Å (the cut goes through a plane of F₂, and leaves it partly filled, with F)", "on_the_relaxed_bare_face": "each element's outermost atom lies at a depth of 0.0 Å for F and 1.6 Å for Al", "note": "The lattice lengths are the unstrained crystal's, and the bare levels the strained film's.", "hse06_gap_eV": 10.75, "r2scan_rvv10_gap_without_spin_orbit_coupling_eV": 9.22, "spin_orbit_coupling_included": false, "bare_ionisation_energy_eV": 13.53, "bare_electron_affinity_eV": 2.79}, "fit": "2 cells of AlF₃(01-12) on 1 of Ca₂Sn(100), with [01-1-1] along [010], in 48.0 Å² and 132 atoms; the film is strained by +0.9% and −0.6% in the plane and −0.1% along its normal", "values": {"valence_offset_eV": -10.12, "conduction_offset_eV": 0.25, "work_of_separation_J_per_m2": 0.68, "shortest_distance_across_A": 2.18, "interface_dipole_eV": 0.98, "alignment": "straddling (type I), with the lower conduction edge in Ca₂Sn and the higher valence edge in Ca₂Sn"}, "standard_errors": {}, "definitions": {"valence_offset_eV": "The film's valence edge less the substrate's.", "conduction_offset_eV": "The film's conduction edge less the substrate's.", "work_of_separation_J_per_m2": "The energy to part the interface into two relaxed slabs, with the film still strained.", "shortest_distance_across_A": "The shortest distance between an atom of the substrate and one of the film.", "interface_dipole_eV": "How far joining raises the film's levels against the substrate's, from where a common vacuum level puts them."}, "search": ["the learned potential PET-MAD, with D3's dispersion, relaxed 32 placings, and has a work of separation of 1.08 J/m² for this one", "Ca₂Sn ends, before relaxing and in one cell of its face, in Ca, Ca at 1.1 Å, Sn₂ at 1.8 Å, Ca at 2.5 Å", "AlF₃ ends, before relaxing and in one cell of its face, in F, F₂ at 1.4 Å, Al₂ at 1.7 Å, F₂ at 2.1 Å (the cut goes through a plane of F₂, and leaves it partly filled, with F)"], "other_endings": [], "bonding": "shortest distance across 2.18 Å (F–Ca, the film's atom first); contacts within 1.17 times their covalent radii and 0.7 Å of both atoms' shortest: F–Ca 4.2 per nm² at 2.18–2.26 Å", "structure": {"cell_A": [[5.04, 0.0, 0.0], [0.0, 9.531, 0.0], [0.0, 0.0, 60.48]], "symbols": "Ca Ca Sn Sn Ca Ca Ca Ca Sn Sn Ca Ca Ca Ca Sn Sn Ca Ca Ca Ca Sn Sn Ca Ca Ca Ca Sn Sn Ca Ca Ca Ca Sn Sn Ca Ca F F F Al Al F F F F F F Al Al F F F F F F Al Al F F F F F F Al Al F F F F F F Al Al F F F F F F Al Al F F F F F F Al Al F F F F F F Al Al F F F F F F Al Al F F F F F F Al Al F F F F F F Al Al F F F F F F Al Al F F F", "substrate_atoms": 36, "positions_from_the_learned_potential_A": [[1.26, 7.79, 7.43], [1.26, 4.0, 7.92], [3.78, 5.95, 8.57], [1.26, 1.11, 8.98], [3.78, 9.01, 9.67], [3.79, 3.03, 10.56], [1.26, 6.54, 11.02], [1.26, 0.69, 12.12], [3.78, 8.49, 12.82], [1.26, 3.72, 12.83], [3.78, 5.44, 13.56], [3.78, 1.75, 14.62], [1.26, 7.78, 14.98], [1.26, 4.09, 16.05], [3.78, 5.81, 16.78], [1.26, 1.04, 16.78], [3.78, 8.85, 17.51], [3.78, 3.01, 18.58], [1.26, 6.52, 18.94], [1.26, 0.68, 20.0], [3.78, 8.49, 20.73], [1.26, 3.72, 20.74], [3.78, 5.44, 21.47], [3.78, 1.75, 22.53], [1.26, 7.78, 22.89], [1.26, 4.09, 23.95], [3.78, 5.81, 24.68], [1.26, 1.04, 24.69], [3.78, 8.85, 25.41], [3.79, 3.07, 26.58], [1.26, 6.45, 27.05], [1.26, 0.54, 27.85], [3.78, 8.39, 28.51], [1.26, 3.6, 28.96], [3.78, 5.56, 29.91], [3.77, 1.73, 30.13], [2.44, 2.58, 53.05], [3.4, 9.34, 51.68], [0.83, 8.94, 51.73], [2.32, 3.11, 51.47], [4.82, 0.68, 51.12], [1.19, 1.72, 51.0], [3.82, 2.13, 50.96], [4.75, 0.14, 49.48], [2.22, 8.31, 49.62], [0.64, 2.12, 48.18], [3.16, 1.63, 48.19], [4.65, 0.69, 47.78], [2.13, 3.08, 47.86], [3.62, 8.78, 47.47], [1.1, 9.27, 47.45], [2.04, 2.57, 46.09], [4.54, 1.18, 46.09], [2.95, 9.27, 44.71], [0.44, 8.78, 44.72], [1.93, 3.07, 44.36], [4.45, 0.69, 44.36], [0.9, 1.63, 44.01], [3.42, 2.12, 44.0], [4.36, 0.19, 42.63], [1.82, 8.33, 42.63], [0.23, 2.12, 41.25], [2.76, 1.63, 41.26], [4.25, 0.69, 40.91], [1.73, 3.07, 40.9], [3.22, 8.78, 40.56], [0.7, 9.27, 40.54], [1.64, 2.57, 39.18], [4.14, 1.18, 39.18], [2.55, 9.29, 37.78], [0.01, 8.8, 37.78], [1.52, 3.08, 37.52], [4.04, 0.71, 37.47], [0.48, 1.67, 37.04], [2.99, 2.13, 37.04], [3.94, 0.19, 35.65], [1.41, 8.41, 35.77], [4.94, 2.07, 34.28], [2.32, 1.64, 34.29], [3.83, 0.66, 33.93], [1.33, 7.87, 34.15], [2.74, 8.76, 33.55], [0.27, 9.15, 33.52], [3.75, 1.21, 32.28], [2.44, 7.35, 53.05], [3.4, 4.58, 51.68], [0.83, 4.18, 51.73], [2.32, 7.87, 51.47], [4.82, 5.45, 51.12], [1.19, 6.49, 51.0], [3.82, 6.9, 50.96], [4.75, 4.9, 49.48], [2.22, 3.55, 49.62], [0.64, 6.88, 48.18], [3.16, 6.4, 48.19], [4.65, 5.46, 47.78], [2.13, 7.84, 47.86], [3.62, 4.01, 47.47], [1.1, 4.5, 47.45], [2.04, 7.34, 46.09], [4.54, 5.94, 46.09], [2.95, 4.51, 44.71], [0.44, 4.02, 44.72], [1.93, 7.83, 44.36], [4.45, 5.45, 44.36], [0.9, 6.4, 44.01], [3.42, 6.89, 44.0], [4.36, 4.96, 42.63], [1.82, 3.56, 42.63], [0.23, 6.89, 41.25], [2.76, 6.4, 41.26], [4.25, 5.45, 40.91], [1.73, 7.83, 40.9], [3.22, 4.01, 40.56], [0.7, 4.5, 40.54], [1.64, 7.34, 39.18], [4.14, 5.94, 39.18], [2.55, 4.52, 37.78], [0.01, 4.03, 37.77], [1.52, 7.84, 37.52], [4.03, 5.48, 37.45], [0.48, 6.43, 37.04], [2.99, 6.9, 37.04], [3.93, 4.99, 35.61], [1.43, 3.68, 35.78], [4.94, 6.83, 34.17], [2.33, 6.42, 34.19], [3.84, 5.4, 33.85], [1.33, 3.1, 34.18], [2.74, 3.95, 33.52], [0.28, 4.35, 33.49], [3.75, 5.84, 32.16]], "relaxed_positions_A": [[1.26, 7.79, 7.43], [1.26, 4.0, 7.92], [3.78, 5.95, 8.57], [1.26, 1.11, 8.98], [3.78, 9.01, 9.67], [3.79, 3.03, 10.56], [1.26, 6.54, 11.02], [1.26, 0.69, 12.12], [3.78, 8.49, 12.82], [1.26, 3.72, 12.83], [3.78, 5.44, 13.56], [3.78, 1.75, 14.62], [1.26, 7.78, 14.98], [1.26, 4.09, 16.05], [3.78, 5.81, 16.78], [1.26, 1.04, 16.78], [3.78, 8.85, 17.51], [3.78, 3.01, 18.58], [1.26, 6.52, 18.94], [1.26, 0.68, 20.0], [3.78, 8.49, 20.73], [1.26, 3.72, 20.74], [3.78, 5.44, 21.47], [3.78, 1.75, 22.53], [1.26, 7.78, 22.89], [1.26, 4.09, 23.95], [3.78, 5.81, 24.68], [1.26, 1.04, 24.69], [3.78, 8.83, 25.42], [3.78, 3.03, 26.53], [1.26, 6.46, 27.05], [1.26, 0.5, 27.88], [3.78, 8.39, 28.54], [1.25, 3.58, 29.01], [3.77, 5.58, 29.85], [3.77, 1.75, 30.08], [2.43, 2.6, 52.93], [3.39, 9.36, 51.56], [0.82, 8.96, 51.61], [2.3, 3.13, 51.35], [4.8, 0.7, 51.01], [1.18, 1.74, 50.88], [3.81, 2.15, 50.84], [4.74, 0.16, 49.36], [2.2, 8.33, 49.5], [0.62, 2.13, 48.06], [3.15, 1.65, 48.07], [4.63, 0.71, 47.66], [2.12, 3.1, 47.74], [3.61, 8.8, 47.35], [1.08, 9.29, 47.34], [2.02, 2.59, 45.97], [4.52, 1.2, 45.97], [2.94, 9.29, 44.59], [0.42, 8.8, 44.6], [1.91, 3.09, 44.24], [4.43, 0.7, 44.24], [0.89, 1.65, 43.9], [3.4, 2.14, 43.88], [4.34, 0.21, 42.52], [1.8, 8.35, 42.52], [0.22, 2.14, 41.14], [2.74, 1.65, 41.15], [4.23, 0.7, 40.79], [1.71, 3.09, 40.79], [3.21, 8.8, 40.44], [0.68, 9.29, 40.43], [1.62, 2.59, 39.06], [4.12, 1.2, 39.06], [2.54, 9.3, 37.7], [0.02, 8.81, 37.71], [1.51, 3.09, 37.34], [4.03, 0.71, 37.32], [0.48, 1.66, 36.98], [3.0, 2.14, 36.97], [3.94, 0.2, 35.57], [1.41, 8.39, 35.66], [4.93, 2.09, 34.22], [2.34, 1.64, 34.23], [3.84, 0.7, 33.81], [1.34, 7.9, 33.99], [2.77, 8.78, 33.48], [0.29, 9.2, 33.46], [3.75, 1.22, 32.19], [2.43, 7.37, 52.93], [3.39, 4.59, 51.56], [0.82, 4.2, 51.61], [2.3, 7.89, 51.35], [4.8, 5.47, 51.01], [1.18, 6.51, 50.88], [3.81, 6.92, 50.84], [4.74, 4.92, 49.36], [2.2, 3.57, 49.5], [0.62, 6.9, 48.06], [3.15, 6.42, 48.07], [4.63, 5.48, 47.66], [2.12, 7.86, 47.74], [3.61, 4.03, 47.35], [1.08, 4.52, 47.34], [2.02, 7.36, 45.97], [4.52, 5.96, 45.97], [2.94, 4.52, 44.59], [0.42, 4.04, 44.6], [1.91, 7.85, 44.24], [4.43, 5.47, 44.24], [0.89, 6.42, 43.9], [3.4, 6.9, 43.88], [4.34, 4.97, 42.52], [1.8, 3.58, 42.52], [0.22, 6.91, 41.14], [2.74, 6.42, 41.15], [4.23, 5.47, 40.79], [1.71, 7.85, 40.79], [3.21, 4.03, 40.44], [0.68, 4.52, 40.43], [1.62, 7.36, 39.06], [4.12, 5.96, 39.06], [2.55, 4.53, 37.68], [0.02, 4.05, 37.67], [1.51, 7.86, 37.37], [4.03, 5.48, 37.3], [0.48, 6.44, 36.97], [3.0, 6.92, 36.98], [3.93, 5.05, 35.55], [1.42, 3.6, 35.62], [4.94, 6.88, 34.12], [2.34, 6.45, 34.12], [3.85, 5.45, 33.74], [1.34, 3.09, 33.92], [2.81, 3.99, 33.52], [0.3, 4.46, 33.5], [3.76, 5.9, 32.09]], "largest_force_eV_per_A": 0.072}, "notes_on_the_results": {"warnings": ["AlF₃'s bare levels, and so the dipole, are those of its partly filled plane, and may be far from a real surface's. So may the line-up, where the crystals hardly bond."]}, "run_times": ["structure search with the learned potential PET-MAD and D3 (132 atoms): 697 s on 16 vCPUs (Intel Xeon).", "r²SCAN+rVV10 potentials and edges of a bulk crystal in our DFT code, 2 runs (8 to 12 atoms): 7 to 9 s each on 16 vCPUs (AMD EPYC).", "HSE06 band edges of a bulk crystal in our DFT code, 2 runs (8 to 12 atoms): 10 to 13 s each on 16 vCPUs (AMD EPYC, Intel Xeon).", "r²SCAN+rVV10 relaxation of a slab in our DFT code, 3 runs (36 to 132 atoms): 38 to 1,037 s each on 16 vCPUs (Intel Xeon).", "r²SCAN+rVV10 single point of a slab in our DFT code, 3 runs (36 to 132 atoms): 17 to 62 s each on 16 vCPUs (AMD EPYC)."]}